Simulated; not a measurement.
{"property": "local vibrational modes of a defect", "host": "wurtzite GaN", "formula": "GaN", "defect": "As on a site of N paired with F on a site of N", "symbol": "As_N–F_N", "charge": "+2", "space_group_of_the_host": "P6_3mc", "series": ["Local modes of F on a site of N paired with another defect, in wurtzite GaN", "Local modes of As_N–F_N in wurtzite GaN, by charge", "Local modes of As_N–F_N(+2) across hosts"], "method": "Every value is calculated by DFT, and not measured, in the plane-wave PAW program VASP 6.6.1, and is in the meta-GGA r²SCAN unless it's under another method's name. The cell has 156 sites, on the lattice of r²SCAN in our DFT code, with one mean-value k-point, a cutoff of 500 eV and the PAW files As_GW, F_GW_new, Ga_d_GW and N_GW_new. Its charge has a uniform background, and its forces no correction for that. Each run began with a rough one in PBEsol, from neutral atoms, whose mismatch in charge can set off a BRMIX warning there. The form and spin that it starts from were the lowest at this charge in HSE06, in a search of many sites, shapes and spins in our DFT code, on an earlier build, in which this charge is stable for some Fermi levels. That leaves out states whose carrier spreads into the host's bands. Such a search misses a lower form in about 4% of cases. r²SCAN relaxed that start, and moved the light atom (F#1) by ±0.02 Å along three axes. The other force constants began as the perfect supercell's in r²SCAN, with guessed springs for new bonds. Those that a local mode needs were then calculated, by further moves along it, until at least 95% of it lay along calculated moves. That analysis is by our own code. To compare methods, r²SCAN, the screened hybrid HSE06 and the GGAs PBEsol and RPBE were each set to relax the defect in a cell of 72 sites with one k-point, and to move one light atom there along its stiffest axis. All keep that one lattice. Each method's own would change its values. There is no dispersion term, spin–orbit coupling, temperature or zero-point expansion of the lattice.", "lab_check": "For modes of heavier atoms, r²SCAN passed a check against 45 measured lines in semiconductors, with none in an oxide. It found no mode for one. Its harmonic values of the rest were 2.0% off on average and 9% at worst, and its changes between defects in one host were 8% off, with the right sign in 269 of the 270 that were over 3%. HSE06 was about 2% off, and PBEsol and RPBE 3 to 4% too low. Over both H and heavier atoms, 45 isotope shifts were 4.6% off. Most of the measured lines were read in abstracts, reviews and tables, and no mode in a gap of the host's bands was among them.", "known_error": "Most defects' modes in such crystals differ by under 3% between this cell and a smaller one. But among those for which the smaller was given up, as here, they differed by up to 15%, and no cell larger than this one was tried. Harder PAW files at 950 eV changed 115 defects' modes by 0.5% on average and 7% at most. Moving every atom changed three defects' by at most 0.2%. A mode near a band's edge can count as local in one cell and not in another, and one can be missed if it's weakly localised, above all in a gap, or if it lies mostly on a displaced neighbour. Under 1,000 cm⁻¹ HSE06's values, which come from its forces, are now and then rough. ", "definitions": "A local mode here lies outside the perfect crystal's phonon bands (over 1% above their top, or in a gap and 2.5% clear of them), and has at least 30% of its kinetic energy on the light atoms and their neighbours. The defect's other atoms may have modes of their own, which are given apart, and only where they were calculated and lie over 2% above the bands. The point group is that of the atoms within about 3 Å of the defect, to 0.05 Å. Modes that it makes degenerate are given as one, at their mean, since the cell's shape and its k-points can split them, and can lower the point group too. Wavenumbers are harmonic unless they're called anharmonic, and are for each element's commonest isotope. Whether a mode shows in infrared absorption or Raman scattering isn't calculated. A light atom's force constants and own wavenumbers are with every other atom held, along its three principal axes, and aren't lines of a spectrum. Its quartiles are those of the wavenumbers among which its kinetic energy along that axis is shared once all atoms move. Inside the host's bands these are rough, since they rest mostly on the perfect crystal's force constants, and are no sharp lines. A small v is a vacancy.", "notes": ["A smaller cell, of 72 sites, was tried first and given up. A light atom's bond came out 1.9% off the search's."], "structure_in_r²SCAN": {"shape": "One As lies on a 4-fold site of N, with 4 Ga at 2.23 to 2.28 Å. One F lies on a 4-fold site of N, with 4 Ga at 2.14 to 2.28 Å. Those two atoms are 3.25 Å apart.", "point_group": "Cs", "atoms_Å": {"F#1": "0.000 0.000 0.000", "Ga#2": "-0.087 -0.048 -2.137", "Ga#3": "-0.079 2.019 0.858", "Ga#4": "1.716 -1.083 0.855", "Ga#5": "-1.934 -1.114 0.443", "As#6": "-1.625 -0.939 2.648"}, "largest_force_left_eV/Å": 0.007}, "electrons_in_r²SCAN": {"net_spin_μB": 0, "least_gap_within_one_spin_at_the_k_point_eV": 2.86, "energies_of_other_net_spins_above_it_unrelaxed_with_72_sites_and_one_k_point_eV": {"2 μB": 3.1}}, "top_of_the_host's_phonon_bands_in_r²SCAN": "742 cm⁻¹, from the force constants of a perfect cell of 156 sites. Those lack the long-range field of the longest longitudinal optical waves, which may lie higher, or in a gap. Without that field a gap among the optical bands can also close, and a mode in it then isn't listed.", "local_modes": "In r²SCAN none was found about F#1, whose motion is shared among the host's own modes, or only weakly localised.", "light_atoms_in_r²SCAN": [{"atom": "F#1", "neighbours_Å": {"Ga#2": 2.139, "Ga#3": 2.195, "Ga#4": 2.203, "Ga#5": 2.276}, "principal_axes": [{"axis": "-0.24 -0.11 0.96", "force_constant_eV/Å²": 5.21, "own_wavenumber_cm⁻¹": 273, "quartiles_cm⁻¹": [260, 270, 270]}, {"axis": "-0.42 0.91 0.00", "force_constant_eV/Å²": 3.7, "own_wavenumber_cm⁻¹": 230, "quartiles_cm⁻¹": [210, 220, 240]}, {"axis": "0.87 0.40 0.27", "force_constant_eV/Å²": 2.83, "own_wavenumber_cm⁻¹": 201, "quartiles_cm⁻¹": [170, 190, 210]}]}], "own_wavenumber_of_F#1_along_its_stiffest_axis": {"by_method_with_72_sites_and_one_k_point_cm⁻¹": {"r²SCAN": 269, "HSE06": 263, "PBEsol": 260, "RPBE": 275}, "methods'_range_as_%_of_their_mean": 5.4}, "bonds_by_method_with_72_sites_and_one_k_point_Å": {"mean from F#1 to Ga#2, Ga#3 and Ga#4": {"r²SCAN": 2.179, "HSE06": 2.19, "PBEsol": 2.186, "RPBE": 2.185}}, "host_crystal": {"primitive_cell_Å": ["3.1839 0.0000 0.0000", "-1.5920 2.7574 0.0000", "0.0000 0.0000 5.1846"], "supercell_matrices": {"156 sites": [[3, -1, 1], [-2, -3, 2], [1, -2, -2]], "72 sites": [[-2, 1, 1], [2, -1, 1], [3, 3, 1]]}}, "run_times": ["r²SCAN relaxation, force constants and local modes, in VASP, in the small cell (72 atoms): 1,011 s on 16 vCPUs (AMD EPYC).", "r²SCAN relaxation, force constants and local modes, in VASP, in the main cell (156 atoms): 5,509 s on 16 vCPUs (Intel Xeon).", "r²SCAN relaxation and displacements, in VASP, in the small cell (72 atoms): 571 s on 16 vCPUs (AMD EPYC).", "HSE06 relaxation and displacements, in VASP, in the small cell (72 atoms): 1,409 s on 32 vCPUs (Intel Xeon).", "PBEsol relaxation and displacements, in VASP, in the small cell (72 atoms): 282 s on 16 vCPUs (Intel Xeon).", "RPBE relaxation and displacements, in VASP, in the small cell (72 atoms): 320 s on 16 vCPUs (AMD EPYC).", "r²SCAN single point at another spin, in VASP, in the small cell (72 atoms): 226 s on 16 vCPUs (Intel Xeon)."]}